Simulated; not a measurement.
{"formula": "Ca2Tc3O8", "space_group": "C2/m", "property": "magnetic ordering temperature, exchange couplings and magnons", "method": {"name": "r²SCAN linear response, with a classical Monte Carlo", "program": "The DFT code and UppASD 6.0.2"}, "notes": ["The spins are turned slightly, with all the electrons free to relax, and the energy is mapped on E = −Σ J e·e over pairs of unit vectors, so a positive J favours parallel spins.", "The magnons are from linear spin-wave theory without anisotropy.", "The Curie–Weiss temperature is much rougher than an ordering temperature, and can have the wrong sign where couplings compete.", "A coupling's neighbours are the number of such pairs that an atom of its first site has, on average.", "An element's sites are numbered as they come in the structure.", "The remaining notes are on the crystal's structure and ground state.", "r²SCAN can choose the wrong magnetic order, or give one to a crystal that really has none."], "caution": "Some of these results are doubtful; see the notes after them.", "values": {"neel_temperature_K": 78, "mean_field_temperature_K": 789, "curie_weiss_temperature_K": -455, "model_keeps_the_order": true, "magnon_bandwidth_meV": 118, "fastest_magnon_speed_km_per_s": 16, "slowest_magnon_speed_km_per_s": 0.16, "mean_spins_with_what_they_induce_μB": {"Tc1": 2.83, "Tc2": 2.0}, "chief_couplings": [{"pair": "Tc2–Tc2", "distance_Å": 2.49, "neighbours": 1, "spins": "opposed", "J_meV": -197.3}, {"pair": "Tc2–Tc2", "distance_Å": 3.31, "neighbours": 1, "spins": "parallel", "J_meV": -3.5}, {"pair": "Tc1–Tc2", "distance_Å": 3.11, "neighbours": 4, "spins": "opposed", "J_meV": -9.2}, {"pair": "Tc1–Tc2", "distance_Å": 4.91, "neighbours": 4, "spins": "parallel", "J_meV": 3.9}, {"pair": "Tc1–Tc2", "distance_Å": 5.55, "neighbours": 4, "spins": "half opposed", "J_meV": -0.14}]}, "structure": {"cell": {"a": 11.542, "b": 5.802, "c": 5.261, "beta": 111.24}, "sites": [["Ca", "4i", 0.2658, 0, 0.8247], ["Tc", "2a", 0, 0, 0], ["Tc", "4h", 0, 0.285, 0.5], ["O", "4i", 0.0935, 0, 0.4107], ["O", "4i", 0.3788, 0, 0.5481], ["O", "8j", 0.1048, 0.2332, 0.8948]], "relaxed_in": "r²SCAN", "starting_structure": "a guess, made by putting other elements into another crystal's structure, and relaxing or resizing it with learned potentials"}, "ground_state": {"method": "r²SCAN", "program": "dft", "energy_above_hull_meV_per_atom": 29, "magnetic_order": "antiferromagnetic"}, "notes_on_the_results": {"notes": ["In this calculation it is an insulator.", "All of one atom's couplings add up to: Tc1 +49.4, Tc2 +223 meV. In such a sum each counts as positive where it favours this order. The model fades them out between 7 and 14 Å, and each sum is of the faded ones, though the chief couplings are given whole. In the model, parallel spins lie 157 meV per spin above this order, with the structure held.", "This order isn't quite stable in the model, but cooling it in UppASD finds nothing that is lower by a thousandth of its energy.", "In one direction its order has next to no stiffness, since its layers or chains are hardly coupled or since couplings cancel, and a lone layer or chain of such spins never quite orders. So the Monte Carlo's figure is only an estimate: the temperature at which the order spreads across the finite sample that was simulated, or across one of its layers. Whether and where the real crystal orders would depend on its anisotropy and on quantum fluctuations, which are left out.", "The response is on a k-mesh of 72 points, with a smearing of 0.05 eV.", "Moments on 4d and 5d elements, here Tc, often shrink when they're turned far, which this model leaves out.", "With the same couplings, quantum spins that all had one S would have mean-field and Curie–Weiss temperatures (S + 1)/S times as large as these classical ones. But the model's moments differ in size, and if the real spins do too, no such factor holds.", "The remaining notes are on the crystal's structure and ground state.", "Without a U, the gap in r²SCAN of a compound with moments on an open d shell can be several times too narrow."]}, "run_times": {"this_property": ["r²SCAN single point (26 atoms, 60 k-points, spin-polarised, light settings): 33 s on 16 vCPUs (Intel Xeon).", "r²SCAN single point with exchange couplings (26 atoms, 72 k-points, spin-polarised): 19 min on 16 vCPUs (Intel Xeon).", "UppASD, classical Heisenberg Monte Carlo temperature scan with the model's ground state and spin waves (6 spins and 642 couplings per cell, supercells of some thousands of spins): 8.1 min on 2 vCPUs (AMD EPYC).", "UppASD, classical Heisenberg Monte Carlo temperature scan with the model's ground state and spin waves, repeated with runs 16 times as long (6 spins and 642 couplings per cell, supercells of some thousands of spins): 34 min on 4 vCPUs (Intel Xeon).", "Together these used 7.8 vCPU-hours."]}}